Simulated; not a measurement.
{"material": "P6/mmm YGa₂(10-11) on Pbcn CaNb₂O₆(100)", "family": "metals on semiconductors and insulators", "design": {"substrate": "CaNb2O6", "film": "YGa2", "fit": 1}, "method": "Our DFT code. r²SCAN+rVV10 with PAW at 480 eV and a dipole correction, on two stoichiometric slabs that meet at one interface, in vacuum. A metal's slab is about 12 Å thick, and another's about 18 to 22 Å, or less in the densest crystals. The learned potential PET-MAD, with D3, thins the strained film, relaxes each slab's far face, and searches the placings of a few stored endings. It moves a magnetic metal, and some other magnets, only as a whole, and those thin as a usual metal does. For up to three pairs of endings, DFT then relaxes up to 6 Å on each side of the interface, with the rest of the film rigid, and the same atoms of each slab alone. The values are those of the pair with the highest work of separation less the cost of its two cuts, which is the potential's less what the bare slabs gain in DFT. Band edges are the unstrained bulk crystals' in HSE06, plus spin–orbit shifts from r²SCAN in VASP where an element is as heavy as Cu (in a magnet, only with Se, Br, Te or I). They are lined up by the atoms' potentials in each slab's middle, and followed to the interface along any field there. Where a metal's carriers enter r²SCAN's own bands, they are read just behind the relaxed atoms. The crystals were relaxed once beforehand in VASP's r²SCAN+rVV10, and PET-MAD ranked their faces.", "check_against_measurements": {"summary": "The barriers were compared with published measurements on 249 pairs, whatever face was measured and with a pair's two barriers related by its measured gap, and were 0.45 eV off for electrons and 0.53 for holes (root mean square), with the largest misses on wide gaps. Their differences between two substrates under one metal beat predicting none, though for electrons only narrowly without the gaps of over 5 eV, but those between two metals on one substrate didn't: they were 0.44 eV off against 0.38, though 70% of those measured at 0.2 eV or more had the right sign. The works were compared with those of 62 pairs, mostly from liquid drops on ceramics or glass and then raised by 28% (the median by which the solid metals' calculated surface energies exceed their liquids' measured surface tensions), and were 0.76 J/m² too high on average, most of all on nitrides, SiC and diamond, and their differences were worse than predicting none (1.04 against 0.54 J/m²). The dipole is unchecked. Where two metals' barriers were calculated to differ by 0.65 eV or more, the measured difference was typically a third of that, so a ranking of metals is the calculation's, and may not hold in real contacts. The 25 electron barriers that were calculated at 0.6 eV or less, with 1.5 eV or more for holes, were 0.5 eV too low on average. About a fifth of the library was added after this comparison: most of its magnets, ordered alloys and semimetals, every crystal of over 24 atoms, and those with Pr, Nd or a noble gas. Eleven electron barriers with those metals, seven of them Cr's, were then 0.77 eV off, or 0.43 without Cr on BN, which was 2.2 eV too low. Three more were stopped unfinished.", "properties": {"electron barrier": {"bar": "missed, with an error in a change of substrate of 0.63 eV, against a bar of 0.40 and 1.31 for predicting no change", "least_change_taken_as_resolved": "0.65 eV"}, "hole barrier": {"bar": "missed, with an error in a change of substrate of 0.80 eV, against a bar of 0.40 and 1.71 for predicting no change", "least_change_taken_as_resolved": "0.8 eV"}}, "failed": {"a barrier's change between two metals on one substrate": "an error of 0.44 eV, against a bar of 0.40 and 0.38 for predicting no change", "work of separation": "an error in a change of 1.04 J/m², against a bar of 0.45 and 0.54 for predicting no change"}}, "known_limit": "Against measurements of liquid metals on crystals with a gap, this method's works of separation did worse than predicting no change. They are those of ideal, clean faces, and can be many times the measured ones, above all on diamond, SiC and nitrides.", "no_result": "In the learned potential PET-MAD the two crystals' atoms mix at once, so the search found no abrupt interface.", "run_times": ["HSE06 band edges of a bulk crystal in our DFT code (36 atoms): 21 s on 60 vCPUs (AMD EPYC).", "r²SCAN+rVV10 potentials and edges of a bulk crystal in our DFT code (36 atoms): 12 s on 16 vCPUs (AMD EPYC)."]}